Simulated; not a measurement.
{"title": "Electromigration through the bulk of Al2Y: activation energies and diffusion coefficients", "crystal": {"formula": "Al2Y", "structure": "C15", "space group": "Fd-3m (227)", "r²SCAN conventional cell's edges in Å, and its angles": [7.855, 7.855, 7.855, 90.0, 90.0, 90.0]}, "method": "Plane-wave PAW DFT in our DFT code, in a periodic cell of 96 sites, at the perfect crystal's lattice at 0 K, with no spin–orbit coupling or zero-point energy. The learned potential PET-MAD proposed the starting structures, and gives none of the values. Structures and vibrations are r²SCAN's, without spin, with 0.25 eV of Gaussian smearing and k-points about 0.23 Å⁻¹ apart. Energies are single points on an interpolated mesh that is three times as fine, extrapolated from 0.15 eV of smearing to none, each with a search for lower electronic and magnetic states at 0.40 Å⁻¹. PBEsol and RPBE take those structures, scaled to their own volumes of the crystal. The smooth cutoff's middle is 360 eV in r²SCAN and 360 eV in the others. Each energy is corrected to zero pressure, by r²SCAN's stress and bulk modulus. Saddles are from climbing-image elastic bands, and each carrier counts only the lowest routes that were found.", "lab_check": "This method missed its lab check. The main method differed from the measured values of 12 energies of vacancies' formation and migration by 12% on average; 5 elements' activation energies of self-diffusion by 3% on average; 5 elements' diffusion coefficients at high temperatures by a factor of 6.9 on average (all too low); 7 tracers' activation energies in compounds by 27% on average (5 too high); and 4 tracers' diffusion coefficients in compounds by a factor of 110 on average (all too low). Those are in Al, Co, Cu, Mo, MoSi2, Ni2Si, Ni3Al, NiAl, TiAl and W, and we found no firm value for Ru, Rh or Ir. Only the compounds' tracers were outside our limits. Compounds were taken as exactly stoichiometric, though a slight excess of one element can move their energies by more than these misses.", "our_tests": "In r²SCAN, in five or six crystals of high symmetry, cells of over twice the size moved 24 single defects' formation energies by 2% on average (0.13 eV at most), and 10 vacancies' barriers by 2% (0.08 eV). One of those cells' 9 searches for an interstitial missed its lowest form, by 0.2 eV. Denser k-points moved such energies by under 1% on average, and prefactors by up to threefold. A second search, on another potential, repeated 20 of 20 defects' barriers, and VASP's single points differed on 13 by under 1% on average (0.04 eV at most). A search can still miss a lower form or route. ", "about": "A current moves atoms by biasing their diffusion, and this gives that diffusion through the bulk, from the listed carriers alone. Their walks' count of parallel paths can be threefold off. A narrow line's surfaces and boundaries are usually faster. An activation energy is the slope of an Arrhenius plot at 300 °C, and includes the carrier's formation. An element's D is its drift speed under a unit force on its atoms, times kT. It counts only net transport. Cycles that swap like atoms add nothing to it, so a tracer can diffuse many times faster, with a lower activation energy. The faster element's drift first changes the composition, while a void needs whole formula units to leave, whose D is that with the composition kept. The divacancy has one vacancy of each element, and an antisite's vacancy is on the sites that the antisite has joined. Defects are dilute and in equilibrium, which a real film may be far from at 400 °C or less. All methods take their entropies from r²SCAN's classical harmonic vibrations, with any under 1.0 THz raised to that, and with an even thermal expansion to first order. Electrons' and spins' entropies are left out. A compound's formation energies are effective ones: the slope of the Arrhenius plot of a defect's number at 300 °C, at a fixed composition, which is about zero for the defect that holds an excess. An excess of either element is held in solution, though a real crystal may shed it as another phase. The temperatures stand for a working chip, an accelerated test and the hottest step in making its wiring, at zero pressure. The current's force isn't calculated here.", "carriers that rest as other defects, in r²SCAN": {"Y interstitial": "Y on Al's site and Al interstitial"}, "by composition": {"stoichiometric": {"in any direction": {"each carrier's activation energy at its limiting saddle, eV": {"Al vacancy": {"r²SCAN": 2.68, "PBEsol": 2.47, "RPBE": 2.32}, "Y vacancy": {"r²SCAN": 2.34, "PBEsol": 2.57, "RPBE": 2.17}, "Al antisite with a vacancy": {"r²SCAN": 5.09, "PBEsol": 5.07, "RPBE": 4.63}, "Y antisite with a vacancy": {"r²SCAN": 4.85, "PBEsol": 4.24, "RPBE": 4.1}, "divacancy": {"r²SCAN": 4.07, "PBEsol": 4.12, "RPBE": 3.66}, "Al interstitial": {"r²SCAN": 4.13, "PBEsol": 3.93, "RPBE": 3.79}, "Y interstitial": {"r²SCAN": 6.61, "PBEsol": 5.94, "RPBE": 6.12}}, "Al": {"set mainly, in r²SCAN at 300 °C, by the": "Al vacancy", "activation energy, eV": {"r²SCAN": 2.68, "PBEsol": 2.47, "RPBE": 2.32, "spread": "0.37 eV, or 15% of their mean size"}, "r²SCAN prefactor, cm²/s": 0.2, "r²SCAN activation volume, in atoms' volumes": 0.75, "log10 of D, in cm²/s": {"100 °C": {"r²SCAN": -36.9, "PBEsol": -34.3, "RPBE": -32.2, "spread": 4.7}, "300 °C": {"r²SCAN": -24.3, "PBEsol": -22.6, "RPBE": -21.2, "spread": 3.1}, "400 °C": {"r²SCAN": -20.8, "PBEsol": -19.4, "RPBE": -18.2, "spread": 2.6}}}, "Y": {"set mainly, in r²SCAN at 300 °C, by the": "Y vacancy", "activation energy, eV": {"r²SCAN": 2.34, "PBEsol": 2.57, "RPBE": 2.17, "spread": "0.41 eV, or 17% of their mean size"}, "r²SCAN prefactor, cm²/s": 0.003, "r²SCAN activation volume, in atoms' volumes": 1.48, "log10 of D, in cm²/s": {"100 °C": {"r²SCAN": -34.1, "PBEsol": -36.8, "RPBE": -31.4, "spread": 5.4}, "300 °C": {"r²SCAN": -23.1, "PBEsol": -24.7, "RPBE": -21.3, "spread": 3.4}, "400 °C": {"r²SCAN": -20.1, "PBEsol": -21.3, "RPBE": -18.5, "spread": 2.8}}}, "whole formula units": {"set mainly, in r²SCAN at 300 °C, by the": "Al vacancy", "activation energy, eV": {"r²SCAN": 2.67, "PBEsol": 2.57, "RPBE": 2.26, "spread": "0.41 eV, or 17% of their mean size"}, "r²SCAN prefactor, cm²/s": 0.2, "r²SCAN activation volume, in atoms' volumes": 0.77, "log10 of D, in cm²/s": {"100 °C": {"r²SCAN": -36.8, "PBEsol": -36.3, "RPBE": -32.1, "spread": 4.7}, "300 °C": {"r²SCAN": -24.1, "PBEsol": -24.2, "RPBE": -21.3, "spread": 2.9}, "400 °C": {"r²SCAN": -20.6, "PBEsol": -20.8, "RPBE": -18.3, "spread": 2.5}}}}}, "0.2 at.% more Al": {"in any direction": {"each carrier's activation energy at its limiting saddle, eV": {"Al vacancy": {"r²SCAN": 3.28, "PBEsol": 3.03, "RPBE": 2.85}, "Y vacancy": {"r²SCAN": 1.15, "PBEsol": 1.44, "RPBE": 1.1}, "Al antisite with a vacancy": {"r²SCAN": 2.13, "PBEsol": 2.23, "RPBE": 1.96}, "Y antisite with a vacancy": {"r²SCAN": 7.22, "PBEsol": 6.51, "RPBE": 6.24}, "divacancy": {"r²SCAN": 3.48, "PBEsol": 3.56, "RPBE": 3.12}, "Al interstitial": {"r²SCAN": 3.54, "PBEsol": 3.36, "RPBE": 3.25}, "Y interstitial": {"r²SCAN": 7.79, "PBEsol": 7.08, "RPBE": 7.2}}, "Al": {"set mainly, in r²SCAN at 300 °C, by the": "Al antisite with a vacancy", "activation energy, eV": {"r²SCAN": 2.13, "PBEsol": 2.85, "RPBE": 2.27, "spread": "0.71 eV, or 29% of their mean size"}, "r²SCAN prefactor, cm²/s": 8e-08, "r²SCAN activation volume, in atoms' volumes": 1.15, "log10 of D, in cm²/s": {"100 °C": {"r²SCAN": -35.9, "PBEsol": -37.2, "RPBE": -33.5, "spread": 3.7}, "300 °C": {"r²SCAN": -25.8, "PBEsol": -26.1, "RPBE": -24.1, "spread": 2.0}, "400 °C": {"r²SCAN": -23.0, "PBEsol": -22.2, "RPBE": -20.8, "spread": 2.2}}}, "Y": {"set mainly, in r²SCAN at 300 °C, by the": "Y vacancy", "activation energy, eV": {"r²SCAN": 1.15, "PBEsol": 1.44, "RPBE": 1.1, "spread": "0.34 eV, or 28% of their mean size"}, "r²SCAN prefactor, cm²/s": 1e-05, "r²SCAN activation volume, in atoms' volumes": 1.18, "log10 of D, in cm²/s": {"100 °C": {"r²SCAN": -20.5, "PBEsol": -24.3, "RPBE": -19.7, "spread": 4.6}, "300 °C": {"r²SCAN": -15.1, "PBEsol": -17.6, "RPBE": -14.6, "spread": 3.0}, "400 °C": {"r²SCAN": -13.6, "PBEsol": -15.7, "RPBE": -13.1, "spread": 2.6}}}, "whole formula units": {"set mainly, in r²SCAN at 300 °C, by the": "Al antisite with a vacancy", "activation energy, eV": {"r²SCAN": 2.13, "PBEsol": 2.85, "RPBE": 2.27, "spread": "0.71 eV, or 29% of their mean size"}, "r²SCAN prefactor, cm²/s": 1e-07, "r²SCAN activation volume, in atoms' volumes": 1.15, "log10 of D, in cm²/s": {"100 °C": {"r²SCAN": -35.7, "PBEsol": -37.0, "RPBE": -33.4, "spread": 3.6}, "300 °C": {"r²SCAN": -25.7, "PBEsol": -25.9, "RPBE": -24.0, "spread": 1.9}, "400 °C": {"r²SCAN": -22.8, "PBEsol": -22.0, "RPBE": -20.6, "spread": 2.2}}}}}, "0.2 at.% more Y": {"in any direction": {"each carrier's activation energy at its limiting saddle, eV": {"Al vacancy": {"r²SCAN": 1.98, "PBEsol": 1.9, "RPBE": 1.74}, "Y vacancy": {"r²SCAN": 3.74, "PBEsol": 3.71, "RPBE": 3.33}, "Al antisite with a vacancy": {"r²SCAN": 8.6, "PBEsol": 7.92, "RPBE": 7.54}, "Y antisite with a vacancy": {"r²SCAN": 2.04, "PBEsol": 1.95, "RPBE": 1.78}, "divacancy": {"r²SCAN": 4.77, "PBEsol": 4.69, "RPBE": 4.24}, "Al interstitial": {"r²SCAN": 4.83, "PBEsol": 4.5, "RPBE": 4.37}, "Y interstitial": {"r²SCAN": 5.2, "PBEsol": 4.8, "RPBE": 4.96}}, "Al": {"set mainly, in r²SCAN at 300 °C, by the": "Al vacancy", "activation energy, eV": {"r²SCAN": 1.98, "PBEsol": 1.9, "RPBE": 1.74, "spread": "0.24 eV, or 13% of their mean size"}, "r²SCAN prefactor, cm²/s": 0.004, "r²SCAN activation volume, in atoms' volumes": 0.7, "log10 of D, in cm²/s": {"100 °C": {"r²SCAN": -29.2, "PBEsol": -28.0, "RPBE": -25.9, "spread": 3.3}, "300 °C": {"r²SCAN": -19.8, "PBEsol": -19.1, "RPBE": -17.7, "spread": 2.1}, "400 °C": {"r²SCAN": -17.2, "PBEsol": -16.6, "RPBE": -15.4, "spread": 1.8}}}, "Y": {"set mainly, in r²SCAN at 300 °C, by the": "Y antisite with a vacancy", "activation energy, eV": {"r²SCAN": 2.04, "PBEsol": 1.95, "RPBE": 1.78, "spread": "0.26 eV, or 14% of their mean size"}, "r²SCAN prefactor, cm²/s": 2e-05, "r²SCAN activation volume, in atoms' volumes": 0.72, "log10 of D, in cm²/s": {"100 °C": {"r²SCAN": -32.4, "PBEsol": -31.2, "RPBE": -28.8, "spread": 3.6}, "300 °C": {"r²SCAN": -22.7, "PBEsol": -22.0, "RPBE": -20.4, "spread": 2.3}, "400 °C": {"r²SCAN": -20.1, "PBEsol": -19.4, "RPBE": -18.1, "spread": 2.0}}}, "whole formula units": {"set mainly, in r²SCAN at 300 °C, by the": "Y antisite with a vacancy", "activation energy, eV": {"r²SCAN": 2.04, "PBEsol": 1.95, "RPBE": 1.78, "spread": "0.26 eV, or 14% of their mean size"}, "r²SCAN prefactor, cm²/s": 5e-05, "r²SCAN activation volume, in atoms' volumes": 0.72, "log10 of D, in cm²/s": {"100 °C": {"r²SCAN": -31.9, "PBEsol": -30.7, "RPBE": -28.4, "spread": 3.5}, "300 °C": {"r²SCAN": -22.3, "PBEsol": -21.5, "RPBE": -20.0, "spread": 2.3}, "400 °C": {"r²SCAN": -19.6, "PBEsol": -19.0, "RPBE": -17.7, "spread": 1.9}}}}}}, "for reference, copper, calculated alike": {"set mainly, in r²SCAN at 300 °C, by the": "Cu vacancy", "activation energy, eV": {"r²SCAN": 1.96, "PBEsol": 2.07, "RPBE": 1.68, "spread": "0.39 eV, or 20% of their mean size"}, "r²SCAN prefactor, cm²/s": 0.05, "r²SCAN activation volume, in atoms' volumes": 0.83, "log10 of D, in cm²/s": {"100 °C": {"r²SCAN": -27.8, "PBEsol": -29.3, "RPBE": -24.1, "spread": 5.2}, "300 °C": {"r²SCAN": -18.6, "PBEsol": -19.5, "RPBE": -16.1, "spread": 3.4}, "400 °C": {"r²SCAN": -16.0, "PBEsol": -16.8, "RPBE": -13.9, "spread": 2.9}}}, "doubts": ["Some of these results are doubtful; see the notes after them."], "notes_on_the_results": {"doubts": ["For the Y interstitial: The potential's search left paths untried or unsettled that might be lower."]}}